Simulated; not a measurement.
{"property": "ideal shear strength", "host": "WSi2", "host_structure": "C11b", "load": "shear on (1 1 0) along [1 -1 1]", "series": ["Ideal strengths of C11b WSi2", "The ideal strength of C11b crystals in shear on (1 1 0) along [1 -1 1]"], "definition": "The crystal's (1 1 0) planes, whose normal is z, are sheared evenly towards [1 -1 1], which is x, with its atoms and the other five stresses relaxed. The ideal strength is the first peak of the true stress against the engineering strain, along a path that keeps the cell's periodicity and the symmetry that the load leaves. It is an upper bound for a crystal with no defects, and real ones usually fail far below it.", "method": "r²SCAN, PBEsol and RPBE each relaxed the crystal and followed its own path, in VASP 6.6.1 (a patched build), in a cell of 3 atoms with 4,000 k-points and Methfessel–Paxton smearing of 0.2 eV. All values are from plane waves to 600 eV and the PAW datasets W_sv_GW and Si. Stresses were corrected for the basis's Pulay stress. An optimiser of ours relaxed whatever the load's symmetry leaves free, until what was left should change the stress by about 1% or 0.02 GPa, though a point, even the peak, can be some 6% high where the crystal is about to give way. The highest point was then nudged, within that symmetry, and relaxed again more tightly. A fall of under 2% or 0.12 GPa isn't counted as a peak. The peak is the highest calculated point, so its strain can be off by half a step, and its stress can be about 2% low. The runs had no spin, and at the highest stress a start from parallel moments found no lower state. r²SCAN's path was tested near its highest stress, and further back if it was unstable there. The test took the phonons by finite displacements (Phonopy), at the 12 wavevectors of a supercell of 36 atoms with 128 k-points, and long waves in every direction from the elastic constants under that stress. It misses instabilities at other wavevectors, and any that has healed by that strain. Wavevectors are in the conventional cell's reciprocal vectors. There is no spin–orbit coupling, zero-point motion or temperature.", "known_errors": "On the cases calculated so far, the main method missed its check against published measurements, most of them taken from abstracts or at second hand: a crystal's lowest limit in shear differed from the stress at an indenter's first pop-in by 38% (1.9 GPa) at the median of 22 crystals, and was the higher in 12, and the order was right in 83% of the pairs whose measurements differ by over 30%. In a sample of cases, a finer k-mesh with less smearing moved most peaks by under 1%, but several metals' by up to 7%. Where a curve pauses, the mesh can also decide whether that pause counts as the first peak, and so change the value severalfold. Single points in a second code, our DFT code, on the same structures gave most peak stresses within 2%, and all over 1 GPa within 6%. A metal's first slope is less certain than its peak. ", "peak_stress_GPa": {"r2SCAN": 30.7, "PBEsol": 28.6, "RPBE": 26.3}, "agreement": "The methods span 4.4 GPa, or 15% of their mean size.", "strain_at_the_peak_percent": {"r2SCAN": 24.5, "PBEsol": 24.5, "RPBE": 24.5}, "how_the_path_ends": {"r2SCAN, PBEsol and RPBE": "The stress passes through a smooth peak."}, "earlier_instability": "In r²SCAN no tested phonon or long wave is clearly unstable at a strain of 21.0%, where the stress is 98% of its highest.", "peak_stress_over_modulus_under_this_load_r2SCAN": 0.149, "unstrained_crystal": {"space_group": "I4/mmm (139)", "conventional_cell_to_which_the_indices_refer": {"r2SCAN": {"a_ang": 3.211, "c_ang": 7.8}, "PBEsol": {"a_ang": 3.203, "c_ang": 7.816}, "RPBE": {"a_ang": 3.241, "c_ang": 7.89}}, "modulus_under_this_load_from_the_elastic_constants_r2SCAN_GPa": 206, "the_same_from_a_parabola_through_the_path's_first_three_points_r2SCAN_GPa": 207, "structure_r2SCAN": {"cell_ang": [[2.229, -3.924, 0.0], [4.513, 0.0, 0.0], [-3.371, 1.962, 2.27]], "atoms_ang": ["W 0.000 0.000 0.000", "Si 2.258 -1.314 0.000", "Si 4.484 -2.610 0.000"]}}, "path_r2SCAN": {"columns": ["strain_percent", "stress_GPa", "energy_meV_per_atom", "volume_change_percent", "strain_along_z_percent", "the_W–Si_bond_that_stretches_most_ang"], "rows": ["0.0 | 0.0 | 0.0 | 0.0 | 0.0 | 2.61", "1.4 | 2.88 | 1.7 | 0.0 | 0.0 | 2.622", "3.5 | 7.12 | 10.5 | 0.1 | 0.1 | 2.641", "7.0 | 13.8 | 41.3 | 0.3 | 0.4 | 2.677", "10.5 | 19.7 | 90.7 | 0.7 | 0.9 | 2.72", "14.0 | 24.4 | 155.6 | 1.3 | 1.5 | 2.769", "17.5 | 27.9 | 232.1 | 1.9 | 2.2 | 2.825", "21.0 | 30.1 | 316.7 | 2.7 | 3.1 | 2.887", "24.5 | 30.7 | 404.3 | 3.6 | 4.0 | 2.954", "28.0 | 29.9 | 491.4 | 4.5 | 4.9 | 3.027"]}, "tests_of_stability_r2SCAN": {"columns": ["strain_percent", "lowest_phonon", "stiffness_of_the_softest_long_wave_GPa"], "rows": ["21.0 | 0.32 THz at q = (0.5, -0.5, 0) | 37.3"]}, "path_PBEsol_strain_percent_and_stress_GPa": "0.0 0.0; 1.4 2.75; 3.5 6.79; 7.0 13.1; 10.5 18.4; 14.0 22.8; 17.5 26.1; 21.0 28.0; 24.5 28.6; 28.0 27.8", "path_RPBE_strain_percent_and_stress_GPa": "0.0 0.0; 1.4 2.56; 3.5 6.33; 7.0 12.1; 10.5 17.1; 14.0 21.1; 17.5 24.0; 21.0 25.8; 24.5 26.3; 28.0 25.5", "at_the_highest_stress_r2SCAN": {"space_group": "P-1 (2)", "stresses_xx_yy_zz_yz_xz_xy_GPa_tension_positive": [0.03, -0.03, -0.03, -0.03, 30.7, -0.02], "bonds_in_the_cell_with_their_lengths_unstrained_and_here_ang": ["2 W–Si: 2.61 to 2.95", "1 Si–Si: 2.63 to 2.96", "1 Si–Si: 2.58 to 2.60", "2 W–Si: 2.61 to 2.62", "1 Si–Si: 2.63 to 2.63", "4 W–Si: 2.61 to 2.60", "1 Si–Si: 2.63 to 2.59", "2 W–Si: 2.61 to 2.53", "1 Si–Si: 2.63 to 2.54"], "structure": {"cell_ang": [[2.264, -3.902, 0.0], [4.521, 0.0, 0.0], [-2.836, 2.033, 2.36]], "atoms_ang": ["W 0.000 0.000 0.000", "Si 2.271 -1.297 -0.003", "Si 4.514 -2.605 0.003"]}}, "run_times": ["r²SCAN relaxation of the crystal, in VASP (3 atoms): 480 s on 16 vCPUs (AMD EPYC).", "r²SCAN relaxations along the path, in VASP, 3 runs (3 atoms): 1,376 to 1,743 s each on 16 vCPUs (AMD EPYC, Intel Xeon).", "r²SCAN single point at the peak, and a trial of moments, in VASP (3 atoms): 1,822 s on 16 vCPUs (Intel Xeon).", "r²SCAN phonons and stiffness of the unstrained crystal, in VASP (24 atoms): 1,461 s on 32 vCPUs (AMD EPYC).", "r²SCAN phonons and stiffness of the strained crystal, in VASP (36 atoms): 12,734 s on 32 vCPUs (AMD EPYC).", "PBEsol relaxation of the crystal, in VASP (3 atoms): 55 s on 16 vCPUs (AMD EPYC).", "PBEsol relaxations along the path, in VASP (3 atoms): 1,113 s on 16 vCPUs (AMD EPYC).", "RPBE relaxation of the crystal, in VASP (3 atoms): 82 s on 16 vCPUs (AMD EPYC).", "RPBE relaxations along the path, in VASP, 2 runs (3 atoms): 510 to 1,374 s each on 16 vCPUs (AMD EPYC)."]}